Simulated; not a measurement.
{"material": "R-3c TeO₃(11-20) on R-3m RbSmS₂(10-14)", "family": "junctions of semiconductors and insulators", "design": {"substrate": "RbSmS2", "film": "TeO3", "fit": 1}, "method": "One abrupt interface between two stoichiometric slabs in vacuum, at 0 K, with the film strained to the substrate. Indices are on the axes of each space group's standard setting. Each crystal was relaxed beforehand in r²SCAN+rVV10 in VASP. The learned potential PET-MAD ranked its faces and endings, and with D3 chose the arrangement, and but for magnetic metals and some other magnets set the film's thinning and inner displacements and each slab's far face, which DFT holds as they are. r²SCAN+rVV10 in our DFT code (PAW, 480 eV, dipole correction) relaxed up to 6 Å on each side of the interface, and the same atoms of each slab alone, for up to three pairs of endings. The values are those of the pair with the highest work of separation less the cost of its two cuts, which is the potential's less what the bare slabs gain in DFT. Band edges are those of the unstrained bulk crystals in HSE06, plus any spin–orbit shift from r²SCAN in VASP, lined up by the atoms' potentials in each slab's middle, and followed to the interface along any field there.", "check_against_measurements": {"summary": "The valence offsets were compared with published measurements on 103 pairs, whatever face was measured, and the conduction offsets on 40, many of them derived from measured gaps. They were 0.91 and 0.93 eV off (root mean square). Half of the valence offsets were within 0.38 eV, but 19 missed by over 1 eV, and the worst by 3.9 eV. Sorted afterwards, those with a face that is said to be made neutral by a partly filled plane, or with a warning of a field, did no better than predicting no change, and those with a gap of over 6 eV were about 1.2 eV off. The work and the dipole are unchecked. About a fifth of the library was added after this comparison: most of its magnets, ordered alloys and semimetals, every crystal of over 24 atoms, and those with Pr, Nd or a noble gas.", "properties": {"valence offset": {"bar": "missed, with a mean error in a change of 0.92 eV, against a bar of 0.35 and 1.76 for predicting no change", "least_change_taken_as_resolved": "0.95 eV"}, "conduction offset": {"bar": "missed, with a mean error in a change of 0.70 eV, against a bar of 0.35 and 1.42 for predicting no change", "least_change_taken_as_resolved": "0.95 eV"}}}, "known_limit": "Where our DFT code holds a lanthanide's 4f shell in the core, it uses pslibrary's PAW files with an added f projector. That projector was set by agreement with VASP, so a repeat in VASP isn't wholly independent. Our DFT code often warns that a k-mesh, which is shifted off Γ, lacks the crystal's symmetry. For 107 bulk crystals with that warning, the HSE06 gaps were within 0.1 eV of VASP's. Its effect on the slabs is untested.", "warnings": ["The 4f electrons of Sm are held in the core, as for a trivalent atom, by pslibrary's PAW files with an added f projector that was set by agreement with VASP.", "Nothing tests how far the two crystals would react in time, or whether this interface could be grown. Other faces, endings or oxygen contents can give very different values."], "caution": "Some of these results are doubtful; see the notes after them.", "substrate": {"formula": "RbSmS2", "space_group": "R-3m", "lattice_lengths_A": [4.138, 4.138, 22.897], "face": "(10-14)", "cells_in_the_ending": 1, "outer_planes_before_relaxing": "RbSmS, S at 0.4 Å", "on_the_relaxed_bare_face": "each element's outermost atom lies at a depth of 0.0 Å for Rb, 0.0 Å for S and 0.4 Å for Sm", "hse06_gap_eV": 3.09, "r2scan_rvv10_gap_without_spin_orbit_coupling_eV": 2.55, "spin_orbit_coupling_included": true, "bare_ionisation_energy_eV": 5.21, "bare_electron_affinity_eV": 2.12}, "film": {"formula": "TeO3", "space_group": "R-3c", "lattice_lengths_A": [4.883, 4.883, 13.041], "face": "(11-20)", "cells_in_the_ending": 1, "outer_planes_before_relaxing": "O, O₂ at 0.8 Å, Te₂ at 1.6 Å, O₃ at 2.4 Å (the cut goes through a plane of O₃, and leaves it partly filled, with O)", "on_the_relaxed_bare_face": "each element's outermost atom lies at a depth of 0.0 Å for O and 1.6 Å for Te", "note": "The lattice lengths are the unstrained crystal's, and the bare levels the strained film's.", "hse06_gap_eV": 3.15, "r2scan_rvv10_gap_without_spin_orbit_coupling_eV": 2.13, "spin_orbit_coupling_included": true, "bare_ionisation_energy_eV": 9.96, "bare_electron_affinity_eV": 6.82}, "fit": "3 cells of TeO₃(11-20) on 3 of RbSmS₂(10-14), with [1-102] along [20-2-1], in 111.8 Å² and 264 atoms; the film is strained by +4.2% and −2.7% in the plane and +0.8% along its normal", "values": {"valence_offset_eV": -2.52, "conduction_offset_eV": -2.46, "work_of_separation_J_per_m2": 1.55, "shortest_distance_across_A": 1.7, "interface_dipole_eV": 2.24, "alignment": "staggered (type II), with the lower conduction edge in TeO₃ and the higher valence edge in RbSmS₂"}, "standard_errors": {}, "definitions": {"valence_offset_eV": "The film's valence edge less the substrate's.", "conduction_offset_eV": "The film's conduction edge less the substrate's.", "work_of_separation_J_per_m2": "The energy to part the interface into two relaxed slabs, with the film still strained.", "shortest_distance_across_A": "The shortest distance between an atom of the substrate and one of the film.", "interface_dipole_eV": "How far joining raises the film's levels against the substrate's, from where a common vacuum level puts them."}, "search": ["the learned potential PET-MAD, with D3's dispersion, relaxed 30 placings of 2 pairs of endings, and has a work of separation of 1.63 J/m² for this one", "RbSmS₂ ends, before relaxing and in one cell of its face, in RbSmS, S at 0.4 Å", "TeO₃ ends, before relaxing and in one cell of its face, in O, O₂ at 0.8 Å, Te₂ at 1.6 Å, O₃ at 2.4 Å (the cut goes through a plane of O₃, and leaves it partly filled, with O)", "the potential has no spin, and was given Y in place of Sm"], "other_endings": ["in the same DFT with TeO₃ ending in O₃, Te₂ at 0.9 Å, O₃ at 1.7 Å, O₃ at 2.5 Å, which ranks 0.50 J/m² behind: valence offset −2.70 eV, conduction offset −2.64 eV, dipole +3.45 eV and work of separation 1.22 J/m², with a bare ionisation energy of 11.36 eV for TeO₃ and O–S nearest across (its joined cell's furthest atom, of O, moved 1.95 Å; less sure, for states deep in a bare slab's gap, a rearranged joined cell and the start of a reaction or of mixing)"], "bonding": "shortest distance across 1.70 Å (O–S, the film's atom first); contacts within 1.17 times their covalent radii and 0.7 Å of both atoms' shortest: O–S 1.8 per nm² at 1.70–1.72 Å, O–Sm 5.4 per nm² at 2.21–2.78 Å, O–Rb 4.5 per nm² at 2.59–3.22 Å, Te–Rb 0.9 per nm² at 3.54 Å", "structure": {"cell_A": [[0.0, 9.005, 0.0], [-12.415, 0.0, 0.0], [0.0, 0.0, 51.2]], "symbols": "S Rb Sm S S Rb Sm S S Rb Sm S S Rb Sm S S Rb Sm S S Rb Sm S S Rb Sm S S Rb Sm S S Rb Sm S S Rb Sm S S Rb Sm S S Rb Sm S S Rb Sm S S Rb Sm S S Rb Sm S S Rb Sm S S Rb Sm S S Rb Sm S O O O Te Te O O O O O O Te Te O O O O O O Te Te O O O O O O Te Te O O O O O O Te Te O O O O O O Te Te O O O O O O Te Te O O O O O O Te Te O O O O O O Te Te O O O O O O Te Te O O O O O O Te Te O O O O O O Te Te O O O O O O Te Te O O O O O O Te Te O O O O O O Te Te O O O O O O Te Te O O O O O O Te Te O O O O O O Te Te O O O O O O Te Te O O O O O O Te Te O O O O O O Te Te O O O O O O Te Te O O O O O O Te Te O O O O O O Te Te O O O", "substrate_atoms": 72, "positions_from_the_learned_potential_A": [[-8.27, 2.27, 6.74], [-6.2, 8.54, 6.72], [-6.21, 3.98, 7.16], [-4.14, 5.89, 7.15], [-6.21, 4.09, 9.78], [-8.28, 1.41, 9.89], [-8.28, 5.98, 9.9], [-6.21, 7.82, 10.12], [-8.28, 5.89, 12.67], [-6.21, 3.3, 12.88], [-6.21, 7.8, 12.88], [-4.14, 0.71, 13.1], [-6.21, 7.79, 15.71], [-8.28, 5.2, 15.92], [-8.28, 0.7, 15.92], [-6.21, 2.61, 16.13], [-8.22, 0.68, 18.64], [-6.21, 7.05, 19.01], [-6.3, 2.68, 18.82], [-4.1, 4.44, 19.1], [-6.34, 2.82, 21.62], [-8.36, 8.7, 22.01], [-8.81, 3.29, 23.47], [-6.58, 4.83, 22.19], [-4.14, 2.27, 6.74], [-2.06, 8.54, 6.72], [-2.07, 3.98, 7.16], [-12.41, 5.89, 7.15], [-2.07, 4.09, 9.78], [-4.14, 1.41, 9.89], [-4.14, 5.98, 9.9], [-2.07, 7.82, 10.12], [-4.14, 5.89, 12.67], [-2.07, 3.3, 12.88], [-2.07, 7.8, 12.88], [-0.0, 0.71, 13.1], [-2.07, 7.79, 15.71], [-4.14, 5.2, 15.92], [-4.14, 0.7, 15.92], [-2.07, 2.61, 16.13], [-4.19, 0.74, 18.67], [-2.07, 7.18, 18.98], [-2.02, 2.51, 18.93], [-12.41, 4.4, 19.29], [-2.12, 2.32, 21.69], [-4.44, 0.29, 22.67], [-3.91, 4.3, 21.79], [-1.91, 6.02, 21.94], [-12.41, 2.27, 6.74], [-10.34, 8.54, 6.72], [-10.35, 3.98, 7.16], [-8.27, 5.89, 7.15], [-10.34, 4.09, 9.78], [-12.41, 1.41, 9.89], [-0.0, 5.98, 9.9], [-10.35, 7.82, 10.12], [-12.41, 5.89, 12.67], [-10.35, 3.3, 12.88], [-10.35, 7.8, 12.88], [-8.28, 0.71, 13.1], [-10.35, 7.79, 15.71], [-12.41, 5.2, 15.92], [-12.41, 0.7, 15.92], [-10.35, 2.61, 16.13], [-0.0, 0.69, 18.6], [-10.39, 7.1, 19.08], [-10.3, 2.62, 18.9], [-8.31, 4.47, 18.94], [-10.31, 2.12, 21.46], [-12.33, 8.03, 23.4], [-12.35, 3.87, 22.18], [-10.18, 5.74, 22.82], [-11.36, 0.78, 44.48], [-10.15, 8.86, 44.19], [-0.01, 7.46, 43.43], [-11.46, 8.93, 42.73], [-1.14, 5.86, 42.79], [-10.5, 1.38, 41.94], [-11.93, 5.22, 42.0], [-0.71, 0.54, 41.98], [-11.03, 7.88, 41.17], [-1.59, 6.85, 41.21], [-0.12, 2.89, 40.95], [-3.21, 7.37, 40.29], [-1.13, 1.37, 40.28], [-2.17, 8.86, 39.64], [-11.95, 0.79, 39.41], [-8.94, 1.96, 39.41], [-11.02, 3.42, 38.7], [-9.87, 8.32, 38.68], [-0.1, 7.38, 38.45], [-11.48, 8.88, 37.77], [-1.13, 5.88, 37.77], [-10.45, 1.37, 37.14], [-11.92, 5.29, 36.91], [-0.69, 0.45, 36.91], [-11.03, 7.96, 36.17], [-1.58, 6.79, 36.17], [-0.1, 2.87, 35.94], [-3.2, 7.38, 35.31], [-1.13, 1.37, 35.31], [-2.17, 8.88, 34.68], [-11.92, 0.79, 34.45], [-8.96, 1.95, 34.45], [-11.03, 3.46, 33.71], [-9.85, 8.29, 33.71], [-0.1, 7.38, 33.48], [-11.48, 8.88, 32.85], [-1.13, 5.88, 32.85], [-10.45, 1.37, 32.22], [-11.92, 5.29, 31.99], [-0.69, 0.45, 31.99], [-11.03, 7.96, 31.25], [-1.58, 6.79, 31.25], [-0.1, 2.87, 31.02], [-3.2, 7.38, 30.39], [-1.13, 1.37, 30.39], [-2.15, 8.86, 29.71], [-11.95, 0.83, 29.44], [-8.94, 1.93, 29.46], [-10.99, 3.47, 28.73], [-9.88, 8.28, 28.73], [-0.07, 7.36, 28.46], [-11.47, 8.89, 27.87], [-1.15, 5.86, 27.85], [-10.47, 1.37, 27.17], [-11.95, 5.39, 26.85], [-0.71, 0.3, 26.88], [-10.98, 8.04, 26.12], [-1.63, 6.72, 26.15], [-0.14, 2.79, 26.28], [-11.66, 4.21, 25.37], [-9.21, 7.57, 25.53], [-10.58, 5.84, 24.48], [-8.97, 1.42, 24.43], [-11.02, 3.17, 23.91], [-3.08, 3.78, 44.48], [-1.87, 2.86, 44.19], [-4.15, 1.46, 43.43], [-3.18, 2.93, 42.73], [-5.28, 8.86, 42.79], [-2.23, 4.38, 41.94], [-3.65, 8.22, 42.0], [-4.85, 3.54, 41.98], [-2.76, 1.88, 41.17], [-5.73, 0.84, 41.21], [-4.26, 5.89, 40.95], [-7.35, 1.37, 40.29], [-5.27, 4.37, 40.28], [-6.3, 2.86, 39.64], [-3.67, 3.79, 39.41], [-0.67, 4.96, 39.41], [-2.74, 6.42, 38.7], [-1.6, 2.32, 38.68], [-4.24, 1.37, 38.45], [-3.2, 2.87, 37.77], [-5.27, 8.88, 37.77], [-2.17, 4.38, 37.14], [-3.65, 8.29, 36.91], [-4.83, 3.45, 36.91], [-2.76, 1.96, 36.17], [-5.72, 0.79, 36.17], [-4.24, 5.88, 35.94], [-7.34, 1.37, 35.31], [-5.27, 4.38, 35.31], [-6.31, 2.87, 34.68], [-3.65, 3.79, 34.45], [-0.69, 4.95, 34.45], [-2.76, 6.46, 33.71], [-1.58, 2.29, 33.71], [-4.24, 1.37, 33.48], [-3.2, 2.87, 32.85], [-5.27, 8.88, 32.85], [-2.17, 4.38, 32.22], [-3.65, 8.29, 31.99], [-4.83, 3.45, 31.99], [-2.76, 1.96, 31.25], [-5.72, 0.79, 31.25], [-4.24, 5.88, 31.02], [-7.34, 1.37, 30.39], [-5.27, 4.38, 30.39], [-6.29, 2.87, 29.71], [-3.65, 3.87, 29.48], [-0.65, 4.92, 29.44], [-2.73, 6.45, 28.75], [-1.6, 2.26, 28.73], [-4.2, 1.36, 28.59], [-3.22, 2.88, 27.92], [-5.27, 8.9, 27.92], [-2.13, 4.31, 27.21], [-3.65, 8.35, 27.02], [-4.88, 3.35, 27.0], [-2.86, 2.01, 26.17], [-5.66, 0.86, 26.32], [-4.11, 5.71, 26.34], [-3.37, 7.28, 25.49], [-1.23, 1.39, 25.43], [-2.36, 8.7, 24.64], [-0.62, 4.67, 24.2], [-2.92, 5.64, 23.2], [-7.22, 6.78, 44.48], [-6.01, 5.86, 44.19], [-8.29, 4.46, 43.43], [-7.32, 5.93, 42.73], [-9.42, 2.85, 42.79], [-6.37, 7.38, 41.94], [-7.79, 2.22, 42.0], [-8.99, 6.54, 41.98], [-6.89, 4.88, 41.17], [-9.86, 3.85, 41.21], [-8.4, 8.89, 40.95], [-11.48, 4.37, 40.29], [-9.41, 7.38, 40.28], [-10.44, 5.86, 39.64], [-7.81, 6.8, 39.41], [-4.81, 7.96, 39.41], [-6.88, 0.41, 38.7], [-5.73, 5.32, 38.68], [-8.38, 4.37, 38.45], [-7.34, 5.88, 37.77], [-9.41, 2.87, 37.77], [-6.31, 7.38, 37.14], [-7.79, 2.29, 36.91], [-8.96, 6.45, 36.91], [-6.9, 4.96, 36.17], [-9.85, 3.79, 36.17], [-8.38, 8.88, 35.94], [-11.48, 4.37, 35.31], [-9.41, 7.38, 35.31], [-10.45, 5.88, 34.68], [-7.79, 6.79, 34.45], [-4.83, 7.96, 34.45], [-6.9, 0.46, 33.71], [-5.72, 5.29, 33.71], [-8.38, 4.37, 33.48], [-7.34, 5.88, 32.85], [-9.41, 2.87, 32.85], [-6.31, 7.38, 32.22], [-7.79, 2.29, 31.99], [-8.96, 6.45, 31.99], [-6.9, 4.96, 31.25], [-9.85, 3.79, 31.25], [-8.38, 8.88, 31.02], [-11.48, 4.37, 30.39], [-9.41, 7.38, 30.39], [-10.43, 5.88, 29.71], [-7.8, 6.85, 29.45], [-4.81, 7.92, 29.49], [-6.88, 0.44, 28.77], [-5.71, 5.29, 28.74], [-8.35, 4.38, 28.5], [-7.31, 5.88, 27.9], [-9.39, 2.87, 27.84], [-6.24, 7.35, 27.21], [-7.82, 2.36, 26.91], [-8.95, 6.34, 26.94], [-6.88, 5.07, 26.13], [-9.9, 3.81, 26.16], [-8.26, 8.86, 26.51], [-7.33, 1.17, 25.38], [-5.24, 4.39, 25.44], [-6.69, 2.84, 24.63], [-4.75, 7.29, 24.32], [-6.79, 0.01, 24.06]], "relaxed_positions_A": [[-8.27, 2.27, 6.74], [-6.2, 8.54, 6.72], [-6.21, 3.98, 7.16], [-4.14, 5.89, 7.15], [-6.21, 4.09, 9.78], [-8.28, 1.41, 9.89], [-8.28, 5.98, 9.9], [-6.21, 7.82, 10.12], [-8.28, 5.89, 12.67], [-6.21, 3.3, 12.88], [-6.21, 7.8, 12.88], [-4.14, 0.71, 13.1], [-6.21, 7.79, 15.71], [-8.28, 5.2, 15.92], [-8.28, 0.7, 15.92], [-6.21, 2.61, 16.13], [-8.22, 0.73, 18.74], [-6.21, 7.15, 19.02], [-6.29, 2.76, 18.87], [-4.09, 4.6, 19.26], [-6.42, 3.12, 21.75], [-8.41, 8.75, 21.96], [-8.87, 3.48, 23.64], [-6.64, 5.09, 22.46], [-4.14, 2.27, 6.74], [-2.06, 8.54, 6.72], [-2.07, 3.98, 7.16], [-12.41, 5.89, 7.15], [-2.07, 4.09, 9.78], [-4.14, 1.41, 9.89], [-4.14, 5.98, 9.9], [-2.07, 7.82, 10.12], [-4.14, 5.89, 12.67], [-2.07, 3.3, 12.88], [-2.07, 7.8, 12.88], [0.0, 0.71, 13.1], [-2.07, 7.79, 15.71], [-4.14, 5.2, 15.92], [-4.14, 0.7, 15.92], [-2.07, 2.61, 16.13], [-4.2, 0.78, 18.8], [-2.1, 7.21, 19.02], [-2.06, 2.58, 18.97], [-12.44, 4.56, 19.35], [-2.2, 2.47, 21.87], [-4.56, 0.43, 22.71], [-3.95, 4.54, 22.0], [-1.98, 6.36, 22.24], [-12.41, 2.27, 6.74], [-10.34, 8.54, 6.72], [-10.35, 3.98, 7.16], [-8.27, 5.89, 7.15], [-10.34, 4.09, 9.78], [-12.41, 1.41, 9.89], [-0.0, 5.98, 9.9], [-10.35, 7.82, 10.12], [-12.41, 5.89, 12.67], [-10.35, 3.3, 12.88], [-10.35, 7.8, 12.88], [-8.28, 0.71, 13.1], [-10.35, 7.79, 15.71], [-12.41, 5.2, 15.92], [-12.41, 0.7, 15.92], [-10.35, 2.61, 16.13], [-0.01, 0.72, 18.75], [-10.35, 7.15, 18.96], [-10.29, 2.73, 18.91], [-8.29, 4.61, 18.97], [-10.27, 2.27, 21.53], [-12.42, 8.94, 22.31], [-12.37, 4.06, 22.2], [-10.36, 5.98, 22.88], [-11.33, 0.65, 44.44], [-10.11, 8.73, 44.15], [0.02, 7.33, 43.39], [-11.42, 8.8, 42.69], [-1.11, 5.72, 42.75], [-10.47, 1.25, 41.9], [-11.9, 5.09, 41.96], [-0.68, 0.4, 41.94], [-11.0, 7.75, 41.13], [-1.56, 6.72, 41.17], [-0.09, 2.76, 40.91], [-3.17, 7.24, 40.25], [-1.1, 1.24, 40.24], [-2.13, 8.73, 39.6], [-11.91, 0.66, 39.37], [-8.91, 1.82, 39.37], [-10.98, 3.28, 38.66], [-9.84, 8.19, 38.64], [-0.07, 7.24, 38.41], [-11.45, 8.74, 37.73], [-1.1, 5.74, 37.73], [-10.41, 1.24, 37.1], [-11.89, 5.16, 36.87], [-0.66, 0.32, 36.87], [-11.0, 7.83, 36.13], [-1.55, 6.66, 36.13], [-0.07, 2.74, 35.9], [-3.17, 7.24, 35.27], [-1.1, 1.24, 35.27], [-2.14, 8.75, 34.64], [-11.89, 0.66, 34.41], [-8.93, 1.82, 34.41], [-11.0, 3.33, 33.67], [-9.82, 8.16, 33.67], [-0.07, 7.24, 33.44], [-11.45, 8.74, 32.81], [-1.1, 5.74, 32.81], [-10.41, 1.24, 32.18], [-11.89, 5.16, 31.95], [-0.66, 0.32, 31.95], [-11.0, 7.83, 31.21], [-1.55, 6.66, 31.21], [-0.07, 2.74, 30.98], [-3.17, 7.24, 30.35], [-1.1, 1.24, 30.35], [-2.12, 8.73, 29.72], [-11.93, 0.69, 29.44], [-8.89, 1.8, 29.44], [-10.94, 3.33, 28.74], [-9.88, 8.15, 28.73], [-0.05, 7.24, 28.48], [-11.46, 8.75, 27.86], [-1.12, 5.76, 27.83], [-10.45, 1.24, 27.22], [-11.9, 5.25, 26.93], [-0.67, 0.2, 26.93], [-10.94, 7.9, 26.16], [-1.61, 6.64, 26.21], [-0.16, 2.69, 26.31], [-11.67, 4.09, 25.44], [-9.2, 7.5, 25.5], [-10.17, 5.48, 24.52], [-8.97, 1.46, 24.52], [-11.13, 3.05, 23.96], [-3.05, 3.65, 44.44], [-1.84, 2.73, 44.15], [-4.12, 1.32, 43.39], [-3.15, 2.79, 42.69], [-5.25, 8.72, 42.75], [-2.19, 4.25, 41.9], [-3.62, 8.09, 41.96], [-4.82, 3.41, 41.94], [-2.72, 1.75, 41.13], [-5.69, 0.71, 41.17], [-4.23, 5.76, 40.91], [-7.31, 1.23, 40.25], [-5.24, 4.24, 40.24], [-6.27, 2.73, 39.6], [-3.64, 3.66, 39.37], [-0.64, 4.83, 39.37], [-2.71, 6.29, 38.66], [-1.56, 2.18, 38.64], [-4.2, 1.24, 38.41], [-3.17, 2.74, 37.73], [-5.24, 8.74, 37.73], [-2.14, 4.24, 37.1], [-3.62, 8.16, 36.87], [-4.79, 3.32, 36.87], [-2.73, 1.83, 36.13], [-5.68, 0.65, 36.13], [-4.2, 5.74, 35.9], [-7.31, 1.24, 35.27], [-5.24, 4.24, 35.27], [-6.27, 2.74, 34.64], [-3.62, 3.66, 34.41], [-0.66, 4.82, 34.41], [-2.73, 6.33, 33.67], [-1.55, 2.15, 33.67], [-4.2, 1.24, 33.44], [-3.17, 2.74, 32.81], [-5.24, 8.74, 32.81], [-2.14, 4.24, 32.18], [-3.62, 8.16, 31.95], [-4.79, 3.32, 31.95], [-2.73, 1.83, 31.21], [-5.68, 0.65, 31.21], [-4.2, 5.74, 30.98], [-7.31, 1.24, 30.35], [-5.24, 4.24, 30.35], [-6.27, 2.75, 29.71], [-3.65, 3.69, 29.44], [-0.6, 4.81, 29.42], [-2.68, 6.31, 28.76], [-1.59, 2.15, 28.74], [-4.15, 1.22, 28.52], [-3.19, 2.74, 27.87], [-5.2, 8.75, 27.84], [-2.12, 4.21, 27.23], [-3.64, 8.17, 26.94], [-4.81, 3.24, 26.96], [-2.77, 1.86, 26.16], [-5.68, 0.73, 26.31], [-4.07, 5.59, 26.17], [-3.29, 7.13, 25.32], [-1.15, 1.21, 25.41], [-2.21, 8.6, 24.63], [-0.55, 4.78, 24.33], [-2.78, 5.85, 23.65], [-7.19, 6.65, 44.44], [-5.98, 5.73, 44.15], [-8.26, 4.32, 43.39], [-7.29, 5.8, 42.69], [-9.39, 2.72, 42.75], [-6.33, 7.25, 41.9], [-7.76, 2.09, 41.96], [-8.96, 6.41, 41.94], [-6.86, 4.75, 41.13], [-9.83, 3.71, 41.17], [-8.37, 8.76, 40.91], [-11.45, 4.24, 40.25], [-9.38, 7.24, 40.24], [-10.41, 5.73, 39.6], [-7.78, 6.66, 39.37], [-4.77, 7.83, 39.37], [-6.84, 0.28, 38.66], [-5.7, 5.19, 38.64], [-8.34, 4.24, 38.41], [-7.31, 5.74, 37.73], [-9.38, 2.74, 37.73], [-6.27, 7.24, 37.1], [-7.75, 2.16, 36.87], [-8.93, 6.32, 36.87], [-6.86, 4.83, 36.13], [-9.82, 3.65, 36.13], [-8.34, 8.74, 35.9], [-11.45, 4.24, 35.27], [-9.38, 7.24, 35.27], [-10.41, 5.74, 34.64], [-7.75, 6.66, 34.41], [-4.79, 7.82, 34.41], [-6.86, 0.32, 33.67], [-5.68, 5.16, 33.67], [-8.34, 4.24, 33.44], [-7.31, 5.74, 32.81], [-9.38, 2.74, 32.81], [-6.27, 7.24, 32.18], [-7.75, 2.16, 31.95], [-8.93, 6.32, 31.95], [-6.86, 4.83, 31.21], [-9.82, 3.65, 31.21], [-8.34, 8.74, 30.98], [-11.45, 4.24, 30.35], [-9.38, 7.24, 30.35], [-10.4, 5.74, 29.72], [-7.79, 6.71, 29.42], [-4.74, 7.8, 29.45], [-6.79, 0.31, 28.77], [-5.71, 5.16, 28.74], [-8.33, 4.27, 28.48], [-7.29, 5.75, 27.85], [-9.36, 2.74, 27.84], [-6.23, 7.22, 27.22], [-7.78, 2.23, 26.96], [-8.88, 6.24, 26.88], [-6.83, 4.92, 26.14], [-9.9, 3.66, 26.21], [-8.26, 8.76, 26.51], [-7.35, 1.09, 25.4], [-5.21, 4.22, 25.38], [-6.59, 2.72, 24.71], [-4.77, 7.45, 24.35], [-6.92, -0.09, 24.07]], "largest_force_eV_per_A": 0.043}, "notes_on_the_results": {"warnings": ["Alone, the slab of TeO₃ carries a field, by which its bare levels were moved 0.17 eV.", "Alone, the slab of TeO₃ has states deep in its gap, as a face that isn't fully reconstructed does. Its bare levels, the dipole and the work may therefore be far from a real surface's, and so may the line-up where the crystals hardly bond.", "The joined cell has rearranged, moving an atom of Sm in RbSmS₂ by 2.0 Å, and another search could end elsewhere.", "Alone, the slab of TeO₃ has rearranged, moving an atom of O by 2.8 Å. Its bare levels are that slab's, and the work is measured against it."]}, "run_times": ["structure search with the learned potential PET-MAD and D3 (264 atoms): 1,286 s on 16 vCPUs (Intel Xeon).", "r²SCAN+rVV10 potentials and edges of a bulk crystal in our DFT code, 2 runs (4 to 8 atoms): 7 to 11 s each on 16 vCPUs (AMD EPYC, Intel Xeon).", "HSE06 band edges of a bulk crystal in our DFT code (4 atoms): 29 s on 16 vCPUs (AMD EPYC).", "HSE06 band edges of a bulk crystal in our DFT code (8 atoms): 11 s on 16 vCPUs (AMD EPYC).", "r²SCAN+rVV10 relaxation of a slab in our DFT code, 7 runs (72 to 264 atoms): 118 to 3,220 s each on 16 vCPUs (AMD EPYC, Intel Xeon).", "r²SCAN+rVV10 single point of a slab in our DFT code, 5 runs (72 to 264 atoms): 125 to 542 s each on 16 vCPUs (AMD EPYC, Intel Xeon)."]}